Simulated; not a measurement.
{"series": "Ordered monolayers: R = 1H,1H,2H,2H-perfluorohexyl; bare rutile TiO₂(110); 2.61 molecules per nm²", "what_changes": "the head", "about": "These values are gathered from the members' own records, and the series may have further members that aren't given here. A pair of members is compared in the methods that have both. The methods disagree on it if two put it in opposite orders, each by more than any stated margin, and it's otherwise too close to tell if one is within that margin. Signs are counted likewise. A percentage is null where the mean size is within the margin. Agreement between methods doesn't show that they're right.", "quantities": [{"quantity": "the energy of the equation, per molecule, in eV", "methods_and_checks": ["Plane-wave PAW DFT in VASP 6.6.1, at 0 K with no vibrations. rev-vdW-DF2 relaxed the structures, and r²SCAN+rVV10, optB88-vdW and BEEF-vdW are single points on those. These calculations missed our marks against measured monolayers, as their changes of work function are off by 69 to 87%, mostly too negative, and their energies are unchecked. A second, harder search of 55 random layers found a packing over 0.1 eV lower for 3 of them, by up to 0.3 eV (16%). It moved their changes of work function, which depend strongly on the packing, by about 0.14 eV (12%) on average, and by up to 1.6 eV."], "members": [{"member": "R–COOH → RCOO* + H*", "rev-vdW-DF2": -2.22, "r²SCAN+rVV10": -2.54, "optB88-vdW": -2.61, "BEEF-vdW": -1.83}, {"member": "R–PO(OH)₂ → RPO₃H* + H*", "rev-vdW-DF2": -2.96, "r²SCAN+rVV10": -3.36, "optB88-vdW": -3.38, "BEEF-vdW": -2.31}, {"member": "R–SH → RS* + H*", "rev-vdW-DF2": -1.27, "r²SCAN+rVV10": -1.45, "optB88-vdW": -1.58}]}, {"quantity": "the change of work function, in eV", "methods_and_checks": ["Plane-wave PAW DFT in VASP 6.6.1, at 0 K with no vibrations. rev-vdW-DF2 relaxed the structures, and r²SCAN+rVV10, optB88-vdW and BEEF-vdW are single points on those. These calculations missed our marks against measured monolayers, as their changes of work function are off by 69 to 87%, mostly too negative, and their energies are unchecked. A second, harder search of 55 random layers found a packing over 0.1 eV lower for 3 of them, by up to 0.3 eV (16%). It moved their changes of work function, which depend strongly on the packing, by about 0.14 eV (12%) on average, and by up to 1.6 eV."], "members": [{"member": "R–COOH → RCOO* + H*", "rev-vdW-DF2": -0.25, "r²SCAN+rVV10": -0.26, "optB88-vdW": -0.24, "BEEF-vdW": -0.16}, {"member": "R–PO(OH)₂ → RPO₃H* + H*", "rev-vdW-DF2": 0.21, "r²SCAN+rVV10": 0.23, "optB88-vdW": 0.23, "BEEF-vdW": 0.29}, {"member": "R–SH → RS* + H*", "rev-vdW-DF2": 0.15, "r²SCAN+rVV10": 0.22, "optB88-vdW": 0.16, "BEEF-vdW": 0.24}], "agreement": {"margin": 0.3, "all methods": {"on_each_member's_sign": {"agree": 0, "disagree": 0, "too_close_to_tell": 3}, "on_each_pair's_order": {"agree": 2, "disagree": 0, "too_close_to_tell": 1}}, "r²SCAN+rVV10 against rev-vdW-DF2": {"on_each_member's_sign": {"agree": 0, "disagree": 0, "too_close_to_tell": 3}, "on_each_pair's_order": {"agree": 2, "disagree": 0, "too_close_to_tell": 1}, "mean_difference": 0.0267, "mean_absolute_difference_as_percent_of_the_mean_size": null, "mean_absolute_difference_in_changes_between_members_as_percent_of_their_mean_size": 17.4}, "optB88-vdW against rev-vdW-DF2": {"on_each_member's_sign": {"agree": 0, "disagree": 0, "too_close_to_tell": 3}, "on_each_pair's_order": {"agree": 2, "disagree": 0, "too_close_to_tell": 1}, "mean_difference": 0.0133, "mean_absolute_difference_as_percent_of_the_mean_size": null, "mean_absolute_difference_in_changes_between_members_as_percent_of_their_mean_size": 2.2}, "BEEF-vdW against rev-vdW-DF2": {"on_each_member's_sign": {"agree": 0, "disagree": 0, "too_close_to_tell": 3}, "on_each_pair's_order": {"agree": 2, "disagree": 0, "too_close_to_tell": 1}, "mean_difference": 0.0867, "mean_absolute_difference_as_percent_of_the_mean_size": null, "mean_absolute_difference_in_changes_between_members_as_percent_of_their_mean_size": 2.2}}}]}